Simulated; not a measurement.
{"formula": "SrRh3Si7", "space_group": "R-3c", "property": "Bader charges", "method": {"name": "r²SCAN, with Bader's analysis of the density", "program": "our DFT code", "known_error": "In our tests on over 100 crystals, our DFT code's and VASP's mean charges of an element differed by 0.01 e in the median, and by about 0.3 e at most, in perchlorates, where our DFT code's match a calculation with all the electrons."}, "notes": ["Sites are numbered by element in the order of the structure's list, and are given only where an element's atoms differ by 0.05 e or more.", "A Bader charge is not an oxidation state: in a salt it's usually smaller, and in an alloy it also counts how the atoms share the space.", "Our own script averages the atoms' charges, and gives any maximum of the density on a bond between two like atoms of a non-metal or metalloid to those atoms.", "Electrons between the atoms, as in an electride, count as an atom's unless the density has a maximum there."], "values": {"mean_charges_e": {"Sr": 1.32, "Rh": -1.07, "Si": 0.27}, "charges_of_unlike_sites_e": {"Si1": 0.5, "Si2": 0.23}, "mean_basin_volumes_Å3": {"Sr": 15.2, "Rh": 18.8, "Si": 14.2}}, "structure": {"cell": {"a": 7.661, "c": 20.127}, "sites": [["Sr", "6b", 0, 0, 0], ["Rh", "18e", 0.3186, 0, 0.25], ["Si", "6a", 0, 0, 0.25], ["Si", "36f", 0.0114, 0.1991, 0.1381]], "relaxed_in": "r²SCAN", "starting_structure": "a guess, made by putting other elements into a known structure and scaling its cell"}, "ground_state": {"method": "r²SCAN", "program": "our DFT code", "energy_above_hull_meV_per_atom": 42, "magnetic_order": "none"}, "run_times": {"this_property": ["Our DFT code, r²SCAN single point with Bader charges (22 atoms, 320 k-points): 19 s on 16 vCPUs (AMD EPYC)."]}}